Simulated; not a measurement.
{"property": "segregation of a dopant, solute or vacancy to a planar fault", "host": "Ge", "host_structure": "diamond-cubic", "fault": "extrinsic stacking fault on (1 1 1)", "guest": "O on a site of Ge, neutral", "series": ["Guests on sites of Ge at the extrinsic stacking fault on (1 1 1) in diamond-cubic Ge"], "definition": "A segregation energy is that of the cell with the guest at a site, less that with it at the reference, 11.1 Å from the fault's middle. A negative one means that the fault binds the guest. The record is for this charge alone, which needn't be the stable one.", "method": "r²SCAN in VASP 6.6.1, with plane waves and PAW, in a fixed periodic cell of 168 sites, in which the faults lie 23 Å apart and the guest 13.9 Å from its images. The learned potential PET-MAD, which knows no charge, relaxed 24 starts, with the guest or its neighbours pushed off each site. r²SCAN relaxed every atom, from each ideal site and from a form off it, and from six pushes of the guest or a neighbour, shaken and without symmetry. It took the PAW files Ge and O, and our own optimiser moved the atoms. Any Bader charges are critic2's, on VASP's grid, and any moments are within the PAW spheres. The plane waves had a cutoff of 500 eV, with Gaussian smearing of 0.01 eV, and energies are taken to zero width. The k-mesh was 2×2×1, shifted off Γ. Each final structure was run with and without spin, unless it had closed shells and a gap of over 0.4 eV, and the lower state kept. HSE06 and PBEsol repeated the main sites as single points on r²SCAN's structures, at 500 and 500 eV. The structures were scaled by 1.004 for PBEsol, which brings the pure host to that functional's own volume. HSE06 began from r²SCAN's spin, at the one k-point (¼, ¼, ¼) and with a coarser grid for the orbitals, and its energies add r²SCAN's change from those to its own mesh and grid. There is no spin–orbit coupling, and no vibration or temperature. Neighbours are listed out to 3.00 Å, or to 1.22 times the nearest one's distance if that is more. The clean fault's and the perfect crystal's values are from smaller cells, with their own meshes and cutoffs.", "known_errors": "No segregation energy has been checked against a measurement. Wider or longer cells moved ten guests' energies by 0.003 eV (3%) on average, and at most by 0.019. A search with about three times the starts, and harder shakes, changed one of 32 cases drawn at random by over 0.01 eV: an interstitial H, by 0.08. None of those guests had a lone pair. Any checks and tests that are quoted were made in another program, our DFT code, on like cells. On 33 cases in semiconductors, the two programs' segregation energies differed on average by 0.005 eV (2%) in r²SCAN and 0.004 (2%) in HSE06, and at most by 0.04 of 1.5 eV.", "segregation_energy_on_the_site_nearest_the_fault's_middle_eV": {"r2SCAN": -0.065, "HSE06": -0.063, "PBEsol": -0.071}, "agreement": "The methods agree on the sign. They span 0.008, or 12% of their mean size.", "lowest_site_near_the_fault": {"height_ang": -5.35, "segregation_energy_eV": {"r2SCAN": -0.086, "HSE06": -0.08, "PBEsol": -0.09}}, "sites": [{"height_ang": -1.23, "segregation_energy_eV": {"r2SCAN": -0.065, "HSE06": -0.063, "PBEsol": -0.071}, "r2SCAN": {"without_the_guest": {"stacking": "cubic", "neighbours_ang": "4 Ge at 2.459"}, "neighbours_ang": "2 Ge at 1.860, 2 Ge at 2.938", "move_off_the_site_ang": 0.92, "bader_charge_e": -1.2, "gap_on_a_mesh_that_misses_the_band_edges_eV": 0.35}}, {"height_ang": -2.05, "segregation_energy_eV": {"r2SCAN": -0.055, "HSE06": -0.044, "PBEsol": -0.083}, "r2SCAN": {"without_the_guest": {"stacking": "hexagonal", "neighbours_ang": "3 Ge at 2.460, 1 Ge at 2.480"}, "neighbours_ang": "2 Ge at 1.857, 1 Ge at 2.886", "move_off_the_site_ang": 0.96, "bader_charge_e": -1.2, "gap_on_a_mesh_that_misses_the_band_edges_eV": 0.35}}, {"height_ang": -4.53, "segregation_energy_eV": {"r2SCAN": -0.043}, "r2SCAN": {"without_the_guest": {"stacking": "hexagonal", "neighbours_ang": "3 Ge at 2.460, 1 Ge at 2.480"}, "neighbours_ang": "2 Ge at 1.856, 1 Ge at 2.913, 1 Ge at 2.986", "move_off_the_site_ang": 0.95, "bader_charge_e": -1.2, "gap_on_a_mesh_that_misses_the_band_edges_eV": 0.29}}, {"height_ang": -5.35, "segregation_energy_eV": {"r2SCAN": -0.086, "HSE06": -0.08, "PBEsol": -0.09}, "r2SCAN": {"without_the_guest": {"stacking": "cubic", "neighbours_ang": "4 Ge at 2.460"}, "neighbours_ang": "2 Ge at 1.857, 1 Ge at 2.946, 1 Ge at 2.953", "move_off_the_site_ang": 0.94, "bader_charge_e": -1.2, "gap_on_a_mesh_that_misses_the_band_edges_eV": 0.35}}, {"height_ang": -8.63, "segregation_energy_eV": {"r2SCAN": -0.013}, "r2SCAN": {"without_the_guest": {"stacking": "cubic", "neighbours_ang": "4 Ge at 2.460"}, "neighbours_ang": "2 Ge at 1.857, 1 Ge at 2.927, 1 Ge at 2.942", "move_off_the_site_ang": 0.94, "bader_charge_e": -1.2, "gap_on_a_mesh_that_misses_the_band_edges_eV": 0.27}}, {"height_ang": -11.09, "role": "the reference", "stands_at_eV": 0.0, "r2SCAN": {"without_the_guest": {"stacking": "cubic", "neighbours_ang": "4 Ge at 2.460"}, "neighbours_ang": "2 Ge at 1.855, 1 Ge at 2.938, 1 Ge at 2.955", "move_off_the_site_ang": 0.96, "bader_charge_e": -1.2, "gap_on_a_mesh_that_misses_the_band_edges_eV": 0.24}}], "change_in_the_fault's_energy_for_each_percent_of_those_sites_mJ_per_m2": {"about": "It's an estimate for dilute guests spread at random, with no segregation. One part sums the energies on the 8 atomic planes of Ge nearest the fault, and is uncertain by about 1.2, from the reference alone. The other is from the clean intrinsic fault's energies in our DFT code under biaxial strains of ±2%, as each per cent changes the lattice by −0.181%, taken as alike along all axes.", "r2SCAN": -7.5, "its_parts": {"from_the_sites": -5.7, "from_the_lattice": -1.7}}, "relaxation_volume_at_the_reference_from_the_cell's_pressure_r2SCAN_ang3": -12.5, "clean_fault_r2SCAN": {"energy_mJ_per_m2": 71.8, "expansion_along_the_normal_ang": 0.043, "volume_for_each_site_ang3": 22.95}, "perfect_crystal_r2SCAN": {"space_group": "Fd-3m (227)", "unstrained_cell_to_which_the_indices_refer": {"a_ang": 5.68, "b_ang": 5.68, "c_ang": 5.68, "alpha": 90.0, "beta": 90.0, "gamma": 90.0}, "bulk_modulus_at_fixed_shape_and_sites_GPa": 73, "unstrained_gap_on_its_own_denser_mesh_eV": 0.37}, "structures_r2SCAN": {"about": "The atoms are those nearest the guest, in Å from it, with z along the fault's normal.", "cell_ang": [[12.049, -6.957, 0.0], [0.0, 13.913, 0.0], [0.0, 0.0, 22.998]], "at_a_height_of_-1.23_ang": ["O 0.000 0.000 0.000", "Ge -0.398 0.231 1.800", "Ge 1.323 -0.763 -1.064", "Ge -0.815 2.454 -1.392", "Ge -2.535 -0.525 -1.394", "Ge 1.349 -3.152 -0.489", "Ge -0.603 -2.021 2.750", "Ge 3.407 0.407 -0.491", "Ge 1.449 1.531 2.751", "Ge -2.521 1.454 2.558", "Ge 1.233 -0.712 -3.656", "Ge 1.230 3.723 -0.566", "Ge -2.610 -2.928 -0.566", "Ge 3.453 0.373 1.951", "Ge 1.403 -3.176 1.953", "Ge 1.373 3.829 1.887", "Ge -2.630 -3.104 1.886", "Ge 3.338 2.709 -1.346", "Ge -0.677 -4.246 -1.346"], "at_the_reference": ["O 0.000 0.000 0.000", "Ge 0.017 0.485 1.791", "Ge 0.018 -1.513 -1.073", "Ge -1.659 1.978 -1.402", "Ge 1.696 1.974 -1.398", "Ge -2.039 -2.724 -0.504", "Ge -2.030 -0.462 2.742", "Ge 2.079 -2.717 -0.502", "Ge 2.071 -0.460 2.739", "Ge 0.022 2.940 2.546", "Ge 0.023 -1.398 -3.641", "Ge -3.794 0.830 -0.583", "Ge -2.029 -2.775 1.943", "Ge 3.837 0.831 -0.584", "Ge 2.071 -2.774 1.945", "Ge -3.976 0.756 1.876", "Ge -3.986 -1.505 -1.364", "Ge 4.018 0.757 1.875", "Ge 4.029 -1.503 -1.365"]}, "run_times": ["r²SCAN relaxation of the perfect crystal, in VASP (2 atoms): 169 s on 16 vCPUs (AMD EPYC).", "r²SCAN relaxation of a fault, with single points of it and of the perfect crystal, in VASP (14 atoms): 325 s on 32 vCPUs (AMD EPYC).", "a search of a guest's sites and forms on the learned potential PET-MAD (168 atoms): 58 s on 16 vCPUs (Intel Xeon).", "r²SCAN runs of the wide cell without a guest, in VASP, 2 runs (168 atoms): 685 to 1,621 s each on 32 vCPUs (AMD EPYC).", "r²SCAN relaxation and single point of a guest at one site, in VASP, 48 runs (168 atoms): 4,288 to 32,004 s each on 32 vCPUs (AMD EPYC, Intel Xeon).", "HSE06 single points on r²SCAN's structures, in VASP, 4 runs (168 atoms): 2,569 to 3,630 s each on 32 vCPUs (AMD EPYC, Intel Xeon).", "PBEsol search for the perfect crystal's volume, in VASP (2 atoms): 15 s on 16 vCPUs (AMD EPYC).", "PBEsol single points on r²SCAN's structures, in VASP, 4 runs (168 atoms): 1,021 to 2,861 s each on 32 vCPUs (AMD EPYC, Intel Xeon)."]}